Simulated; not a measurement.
{"property": "how strain changes a point defect's energies", "host": "zinc-blende GaAs", "formula": "GaAs", "defect": "O on a site of As", "symbol": "O_As", "method": "Plane-wave PAW DFT, in a supercell of 256 sites with one k-point away from Γ, Gaussian smearing of 0.01 eV and no symmetry, at 0 K and without vibrations, dispersion or spin–orbit coupling. Each charge starts from its own lowest site, structure and spin, which a search of many sites, rebonded shapes and random moves had found in r²SCAN and HSE06, without strain and with an older build. HSE06 relaxed the atoms to 0.005 eV/Å without strain, and to 0.01 at each strain of the series. DD-r²SCAN and r²SCAN each moved the atoms again, without strain. Each method has its own lattice and elastic constants, and its cutoff's middle is 510 eV in HSE06, 570 eV in DD-r²SCAN and 570 eV in r²SCAN. DD-r²SCAN is a dielectric-dependent global hybrid on r²SCAN, whose 8.6% of exact exchange is the inverse of r²SCAN's optical permittivity. G₀W₀ gives only the slope of the host's gap, on r²SCAN's orbitals and lattice and among 6×6×6 k-points, and warned that its gap or screening isn't converged. Each relaxed cell was searched for lower electronic states. A strained one starts from the unstrained structure and magnetic order, so another form may come lower under strain. Dipoles come from the stress less the perfect supercell's, averaged over the defect's own symmetry. Charged formation energies have Kumagai and Oba's correction, with r²SCAN's static permittivity and its slope in the strain. Their dipoles take the band edge's own slope, in place of the program's estimated offset.", "known_error": "Against measurements, and as a share of their mean size, HSE06 missed the volumes of 12 dopants in Si, Ge, GaAs and diamond by 20% on average, the pressure shifts of 16 levels in Si, Ge, GaAs and InP by 19%, and the traceless dipoles of 6 defects in Si and diamond by 26%, with every clear sign right. Most of those levels' shifts are largely the band's own. No other host was checked, and so no oxide or nitride.", "definitions": "Strain and stress are positive in tension. The conventional cell's a lies along x and its b in the plane of x and y, and tensors are listed as xx, yy, zz, yz, xz and xy. The elastic dipole is minus the formation energy's slope in the strain, with the atoms' chemical potentials fixed. The relaxation volume is that energy's slope in the pressure, where 1 Å³ is 6.24 meV/GPa. It's the crystal's change of volume at a fixed number of sites. An atom's listed neighbours are only its nearest, and may leave out bonds that are over about a tenth longer. A charged defect's values depend on where its electrons go, and have the Fermi level tied to the valence band's top unless they name the conduction band. Where a strain splits either edge, dipoles and slopes take its mean, while the series takes the highest valence state and the lowest conduction one. Under biaxial strain the crystal is a film on the named plane with a free face, and under uniaxial stress a bar along the named direction with free sides, both by linear elasticity. Slopes are for the printed orientation under each equivalent plane or direction. The series takes at each sign the one that lowers the energy most, as if the defect could turn.", "notes": ["By the search it can also take the charge -1, at which it wasn't strained."], "host_crystal": {"space_group": "F-43m", "a_b_c_Å": {"HSE06": [5.683, 5.683, 5.683], "DD-r²SCAN": [5.658, 5.658, 5.658], "r²SCAN": [5.668, 5.668, 5.668]}, "volume_per_atom_Å3": {"HSE06": 22.95, "DD-r²SCAN": 22.64, "r²SCAN": 22.76}, "bulk_modulus_GPa": {"HSE06": 72, "DD-r²SCAN": 75, "r²SCAN": 72}, "elastic_constants_in_HSE06_GPa": {"C11": 117, "C12": 50, "C44": 60}, "band_gap_eV": {"HSE06": 1.29, "DD-r²SCAN": 1.4, "r²SCAN": 0.96}, "gap_under_pressure_meV_per_GPa": {"HSE06": 118.0, "DD-r²SCAN": 113.3, "r²SCAN": 110.7, "G₀W₀": 123.9}, "dipole_to_add_per_unit_charge_for_the_conduction_band_in_HSE06_eV": [8.5, 8.5, 8.5, 0.0, 0.0, 0.0]}, "states": [{"charge": 1, "net_spin_μB": 0, "structure_in_HSE06": {"point_group_within_0.04_Å": "3m", "in_words": "One O has 3 Ga at 2.01 to 2.02 Å, and lies 0.52 Å from a site of As, which in the perfect crystal has 4 neighbours at a mean 2.46 Å. The host's other largest moves are Ga by 0.50 Å, Ga by 0.34 Å, Ga by 0.34 Å and Ga by 0.34 Å.", "nearest_atoms_Å": ["O 0.00 0.00 0.00", "Ga 1.00 -1.01 -1.43", "Ga -1.43 -1.00 1.01", "Ga 1.00 1.43 1.00", "Ga -2.01 2.01 -2.01"]}, "Bader_charges_and_volumes_in_HSE06": "O -1.31 e and 17.8 Å³; the perfect host's As -0.81 e and 29.4 Å³; the perfect host's Ga +0.81 e and 16.5 Å³", "elastic_dipole_eV": {"HSE06": [-6.1, -6.1, -6.1, -3.8, 3.8, -3.8], "DD-r²SCAN": [-6.3, -6.3, -6.3, -3.7, 3.7, -3.7], "r²SCAN": [-6.0, -6.0, -6.0, -3.5, 3.5, -3.5]}, "relaxation_volume_Å3": {"HSE06": -13.5, "DD-r²SCAN": -13.4, "r²SCAN": -13.3}, "relaxation_volume_with_the_Fermi_level_at_the_conduction_band_Å3": {"HSE06": 5.4, "DD-r²SCAN": 4.8, "r²SCAN": 4.4}, "slopes_of_the_formation_energy": {"meV_per_%_of_biaxial_strain": {"(0 0 1), (0 1 0), (1 0 0)": {"HSE06": 70, "DD-r²SCAN": 72, "r²SCAN": 69}}, "meV_per_%_of_strain_under_uniaxial_stress": {"[1 1 0], [1 0 -1], [0 1 1]": {"HSE06": 73, "DD-r²SCAN": 72, "r²SCAN": 69}, "[1 -1 0], [0 1 -1], [1 0 1]": {"HSE06": -4, "DD-r²SCAN": -2, "r²SCAN": -2}}}}], "agreement_of_the_methods": "Each of the defect's volumes and slopes has 3 methods. Of the 4 that aren't close to zero, they agree on every sign, and their range is a median 4% of the largest size.", "series_in_HSE06": {"hydrostatic_pressure": {"volume_change_%": [-1.5, 0.0, 1.5], "pressure_GPa": [1.12, 0.0, -1.04], "band_gap_eV": [1.413, 1.285, 1.158], "charge_+1": {"change_in_formation_energy_meV": [-94, 0, 87], "the_same_at_the_conduction_band_meV": [33, 0, -40], "mean_distance_from_O_to_its_3_nearest_Ga_Å": [2.007, 2.014, 2.021]}}, "biaxial_strain_on_(0 0 1)_unless_another_is_named": {"strain_%": [-2.0, -1.0, 0.0, 1.0, 2.0], "stress_GPa": [-2.67, -1.29, 0.0, 1.2, 2.32], "volume_change_per_unit_strain": 1.15, "band_gap_eV": [1.393, 1.343, 1.285, 1.115, 0.947], "rise_of_the_valence_top_beyond_its_mean_slope_meV": [83, 39, 0, 72, 139], "what_spin–orbit_coupling_would_add_to_that_rise_meV": [1, 0, 0, -30, -49], "charge_+1": {"change_in_formation_energy_meV": [-85, -38, 0, 135, 253], "the_same_at_the_conduction_band_meV": [23, 20, 0, -36, -85], "mean_distance_from_O_to_its_3_nearest_Ga_Å": [2.003, 2.009, 2.014, 2.019, 2.025]}}, "uniaxial_stress_along_[1 1 0]_unless_another_is_named": {"strain_%": [-1.0, 0.0, 1.0], "stress_GPa": [-1.25, 0.0, 1.19], "volume_change_per_unit_strain": 0.56, "band_gap_eV": [1.271, 1.285, 1.201], "rise_of_the_valence_top_beyond_its_mean_slope_meV": [60, 0, 34], "what_spin–orbit_coupling_would_add_to_that_rise_meV": [-25, 0, -7], "charge_+1": {"direction": ["[1 1 0]", null, "[1 -1 0]"], "change_in_formation_energy_meV": [-15, 0, 25], "the_same_at_the_conduction_band_meV": [-29, 0, -59], "mean_distance_from_O_to_its_3_nearest_Ga_Å": [2.008, 2.014, 2.013]}}}, "run_times": ["HSE06 relaxation and search for lower states of the perfect supercell, in the DFT code (256 atoms): 126 s on one H200.", "HSE06 relaxation and search for lower states, in the DFT code (256 atoms): 126 s on one H200.", "HSE06 relaxations and searches for lower states under strain of the perfect supercell, in the DFT code (256 atoms): 252 s on one H100.", "HSE06 relaxations and searches for lower states under strain of the perfect supercell, in the DFT code, 3 runs (256 atoms): 242 to 459 s each on one H200.", "HSE06 relaxations and searches for lower states under strain, in the DFT code (256 atoms): 942 s on one H200.", "DD-r²SCAN relaxation and search for lower states of the perfect supercell, in the DFT code (256 atoms): 180 s on one H100.", "DD-r²SCAN relaxation and search for lower states, in the DFT code (256 atoms): 155 s on one H200.", "r²SCAN relaxation and search for lower states of the perfect supercell, in the DFT code (256 atoms): 332 s on 32 vCPUs (AMD EPYC).", "r²SCAN relaxation and search for lower states, in the DFT code (256 atoms): 343 s on 32 vCPUs (AMD EPYC)."]}